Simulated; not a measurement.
{"material": "P4/mmm NbIr(101) on Cmc2₁ Si₂N₂O(010)", "family": "metals on semiconductors and insulators", "design": {"substrate": "Si2N2O", "film": "NbIr", "fit": 1}, "method": "One abrupt interface between two stoichiometric slabs in vacuum, at 0 K, with the film strained to the substrate. Indices are on the axes of each space group's standard setting. Each crystal was relaxed beforehand in r²SCAN+rVV10 in VASP. The learned potential PET-MAD ranked its faces and endings, and with D3 chose the arrangement, and but for magnetic metals and some other magnets set the film's thinning and inner displacements and each slab's far face, which DFT holds as they are. r²SCAN+rVV10 in our DFT code (PAW, 480 eV, dipole correction) relaxed up to 6 Å on each side of the interface, and the same atoms of each slab alone, for up to three pairs of endings. The values are those of the pair with the highest work of separation less the cost of its two cuts, which is the potential's less what the bare slabs gain in DFT. Band edges are those of the unstrained bulk crystals in HSE06, plus any spin–orbit shift from r²SCAN in VASP, lined up by the atoms' potentials in each slab's middle, and followed to the interface along any field there.", "check_against_measurements": {"summary": "The barriers were compared with published measurements on 249 pairs, whatever face was measured and with a pair's two barriers related by its measured gap, and were 0.45 eV off for electrons and 0.53 for holes (root mean square), with the largest misses on wide gaps. Their differences between two substrates under one metal beat predicting none, though for electrons only narrowly without the gaps of over 5 eV, but those between two metals on one substrate didn't: they were 0.44 eV off against 0.38, though 70% of those measured at 0.2 eV or more had the right sign. The works were compared with those of 62 pairs, mostly from liquid drops on ceramics or glass and then raised by 28% (the median by which the solid metals' calculated surface energies exceed their liquids' measured surface tensions), and were 0.76 J/m² too high on average, most of all on nitrides, SiC and diamond, and their differences were worse than predicting none (1.04 against 0.54 J/m²). The dipole is unchecked. Where two metals' barriers were calculated to differ by 0.65 eV or more, the measured difference was typically a third of that, so a ranking of metals is the calculation's, and may not hold in real contacts. The 25 electron barriers that were calculated at 0.6 eV or less, with 1.5 eV or more for holes, were 0.5 eV too low on average. About a fifth of the library was added after this comparison: most of its magnets, ordered alloys and semimetals, every crystal of over 24 atoms, and those with Pr, Nd or a noble gas. Eleven electron barriers with those metals, seven of them Cr's, were then 0.77 eV off, or 0.43 without Cr on BN, which was 2.2 eV too low. Three more were stopped unfinished.", "properties": {"electron barrier": {"bar": "missed, with an error in a change of substrate of 0.63 eV, against a bar of 0.40 and 1.31 for predicting no change", "least_change_taken_as_resolved": "0.65 eV"}, "hole barrier": {"bar": "missed, with an error in a change of substrate of 0.80 eV, against a bar of 0.40 and 1.71 for predicting no change", "least_change_taken_as_resolved": "0.8 eV"}}, "failed": {"a barrier's change between two metals on one substrate": "an error of 0.44 eV, against a bar of 0.40 and 0.38 for predicting no change", "work of separation": "an error in a change of 1.04 J/m², against a bar of 0.45 and 0.54 for predicting no change"}}, "known_limit": "Against measurements of liquid metals on crystals with a gap, this method's works of separation did worse than predicting no change. They are those of ideal, clean faces, and can be many times the measured ones, above all on diamond, SiC and nitrides.", "warnings": ["Nothing tests how far the two crystals would react in time, or whether this interface could be grown. Other faces, endings or oxygen contents can give very different values."], "substrate": {"formula": "Si2N2O", "space_group": "Cmc2_1", "lattice_lengths_A": [8.874, 5.489, 4.849], "face": "(010)", "cells_in_the_ending": 1, "outer_planes_before_relaxing": "Si₂N₂, O at 0.5 Å, O at 0.9 Å, Si₂N₂ at 1.3 Å", "on_the_relaxed_bare_face": "each element's outermost atom lies at a depth of 0.0 Å for N, 0.0 Å for O and 0.4 Å for Si", "hse06_gap_eV": 6.65, "r2scan_rvv10_gap_without_spin_orbit_coupling_eV": 5.54, "spin_orbit_coupling_included": false, "bare_ionisation_energy_eV": 7.91, "bare_electron_affinity_eV": 1.26}, "film": {"formula": "NbIr", "space_group": "P4/mmm", "lattice_lengths_A": [2.853, 2.853, 3.857], "face": "(101)", "cells_in_the_ending": 1, "outer_planes_before_relaxing": "NbIr, NbIr at 2.3 Å", "on_the_relaxed_bare_face": "each element's outermost atom lies at a depth of 0.0 Å for Nb and 0.3 Å for Ir", "note": "The lattice lengths are the unstrained crystal's, and the bare levels the strained film's.", "bare_work_function_eV": 4.31}, "fit": "3 cells of NbIr(101) on 1 of Si₂N₂O(010), with [10-1] along [001], in 43.0 Å² and 106 atoms; the film is strained by +3.7% and +1.1% in the plane and −2.2% along its normal", "values": {"electron_barrier_eV": 3.85, "hole_barrier_eV": 2.8, "work_of_separation_J_per_m2": 3.47, "shortest_distance_across_A": 2.01, "interface_dipole_eV": -0.81}, "standard_errors": {}, "definitions": {"electron_barrier_eV": "The substrate's conduction edge less the Fermi level.", "hole_barrier_eV": "The Fermi level less the substrate's valence edge.", "work_of_separation_J_per_m2": "The energy to part the interface into two relaxed slabs, with the film still strained.", "shortest_distance_across_A": "The shortest distance between an atom of the substrate and one of the film.", "interface_dipole_eV": "How far joining raises the film's levels against the substrate's, from where a common vacuum level puts them."}, "search": ["the learned potential PET-MAD, with D3's dispersion, relaxed 32 placings of 2 pairs of endings, and has a work of separation of 3.46 J/m² for this one", "Si₂N₂O ends, before relaxing and in one cell of its face, in Si₂N₂, O at 0.5 Å, O at 0.9 Å, Si₂N₂ at 1.3 Å", "NbIr ends, before relaxing and in one cell of its face, in NbIr, NbIr at 2.3 Å", "NbIr's (101) is (111) on the fcc-like axes that are often used for it"], "other_endings": ["in the same DFT with Si₂N₂O ending in O, Si₂N₂ at 0.4 Å, Si₂N₂ at 1.9 Å, O at 2.3 Å, which ranks 0.53 J/m² behind: electron barrier 4.10 eV, hole barrier 2.55 eV, dipole −0.56 eV and work of separation 3.15 J/m², with a bare ionisation energy of 7.41 eV for Si₂N₂O and Nb–N nearest across (its joined cell's furthest atom, of Nb, moved 0.84 Å)"], "bonding": "shortest distance across 2.01 Å (Nb–N, the film's atom first); contacts within 1.17 times their covalent radii and 0.7 Å of both atoms' shortest: Nb–N 7.0 per nm² at 2.01–2.21 Å, Ir–Si 4.6 per nm² at 2.37–2.39 Å, Nb–O 2.3 per nm² at 2.58 Å", "structure": {"cell_A": [[4.849, 0.0, 0.0], [0.0, 8.874, 0.0], [0.0, 0.0, 44.8]], "symbols": "N N Si Si O O Si Si N N N N Si Si O O Si Si N N N N Si Si O O Si Si N N N N Si Si O O Si Si N N N N Si Si O O Si Si N N N N Si Si O O Si Si N N N N Si Si O O Si Si N N Nb Ir Nb Ir Nb Ir Nb Ir Nb Ir Nb Ir Nb Ir Nb Ir Nb Ir Nb Ir Nb Ir Nb Ir Nb Ir Nb Ir Nb Ir Nb Ir Nb Ir Nb Ir", "substrate_atoms": 70, "positions_from_the_learned_potential_A": [[3.15, 6.3, 6.85], [3.15, 2.57, 6.86], [4.65, 5.89, 7.21], [4.65, 2.98, 7.21], [0.42, 4.44, 6.84], [2.53, 0.0, 7.75], [2.44, 7.27, 8.02], [2.44, 1.61, 8.02], [0.77, 6.82, 8.24], [0.77, 2.06, 8.24], [3.17, 1.9, 9.61], [3.17, 6.98, 9.61], [4.85, 1.57, 9.73], [4.85, 7.3, 9.73], [0.31, 8.87, 9.98], [2.67, 4.44, 10.48], [2.43, 2.86, 10.82], [2.43, 6.02, 10.82], [0.75, 2.5, 10.98], [0.75, 6.38, 10.98], [3.17, 6.37, 12.34], [3.17, 2.51, 12.34], [4.85, 6.0, 12.48], [4.85, 2.87, 12.48], [0.25, 4.44, 12.82], [2.68, 0.0, 13.23], [2.42, 7.31, 13.57], [2.42, 1.57, 13.57], [0.75, 6.94, 13.72], [0.75, 1.93, 13.72], [3.17, 1.93, 15.08], [3.17, 6.94, 15.08], [4.85, 1.57, 15.23], [4.85, 7.31, 15.23], [0.25, 0.0, 15.57], [2.68, 4.44, 15.97], [2.42, 2.87, 16.31], [2.42, 6.0, 16.31], [0.75, 2.51, 16.46], [0.75, 6.37, 16.46], [3.17, 6.37, 17.83], [3.17, 2.51, 17.83], [4.85, 6.0, 17.97], [4.85, 2.87, 17.97], [0.25, 4.44, 18.31], [2.68, 0.0, 18.72], [2.42, 7.31, 19.06], [2.42, 1.57, 19.06], [0.75, 6.94, 19.21], [0.75, 1.93, 19.21], [3.17, 1.91, 20.58], [3.17, 6.95, 20.57], [4.85, 1.57, 20.72], [4.85, 7.31, 20.71], [0.26, 0.0, 21.07], [2.71, 4.41, 21.45], [2.43, 2.86, 21.82], [2.42, 5.98, 21.78], [0.74, 2.57, 21.92], [0.74, 6.32, 21.91], [3.17, 6.29, 23.3], [3.19, 2.5, 23.35], [4.84, 6.01, 23.41], [0.01, 2.86, 23.45], [0.31, 4.46, 23.91], [2.57, 8.78, 23.86], [2.46, 7.28, 24.54], [2.47, 1.41, 24.55], [0.74, 6.89, 24.67], [0.8, 1.9, 24.59], [0.22, 8.31, 37.96], [2.66, 0.92, 37.78], [2.68, 8.31, 35.57], [0.3, 0.92, 35.8], [4.38, 8.32, 33.4], [1.95, 0.92, 33.4], [1.24, 8.32, 31.16], [3.67, 0.92, 31.16], [2.97, 8.33, 29.03], [0.54, 0.9, 28.76], [0.39, 8.13, 26.41], [3.01, 1.02, 26.81], [0.22, 2.4, 37.96], [2.66, 3.88, 37.78], [2.68, 2.4, 35.57], [0.3, 3.88, 35.8], [4.38, 2.4, 33.4], [1.95, 3.88, 33.4], [1.24, 2.4, 31.16], [3.67, 3.88, 31.16], [2.98, 2.44, 29.01], [0.55, 3.91, 28.78], [0.49, 2.35, 26.51], [2.99, 3.95, 26.82], [0.22, 5.36, 37.96], [2.66, 6.84, 37.78], [2.68, 5.35, 35.57], [0.3, 6.83, 35.8], [4.38, 5.36, 33.4], [1.95, 6.84, 33.4], [1.24, 5.36, 31.16], [3.67, 6.84, 31.16], [2.97, 5.34, 28.99], [0.51, 6.83, 28.69], [0.55, 5.29, 26.3], [3.01, 6.91, 26.79]], "relaxed_positions_A": [[3.15, 6.3, 6.85], [3.15, 2.57, 6.86], [4.65, 5.89, 7.21], [4.65, 2.98, 7.21], [0.42, 4.44, 6.84], [2.53, 0.0, 7.75], [2.44, 7.27, 8.02], [2.44, 1.61, 8.02], [0.77, 6.82, 8.24], [0.77, 2.06, 8.24], [3.17, 1.9, 9.61], [3.17, 6.98, 9.61], [4.85, 1.57, 9.73], [4.85, 7.3, 9.73], [0.31, 8.87, 9.98], [2.67, 4.44, 10.48], [2.43, 2.86, 10.82], [2.43, 6.02, 10.82], [0.75, 2.5, 10.98], [0.75, 6.38, 10.98], [3.17, 6.37, 12.34], [3.17, 2.51, 12.34], [4.85, 6.0, 12.48], [4.85, 2.87, 12.48], [0.25, 4.44, 12.82], [2.68, 0.0, 13.23], [2.42, 7.31, 13.57], [2.42, 1.57, 13.57], [0.75, 6.94, 13.72], [0.75, 1.93, 13.72], [3.17, 1.93, 15.08], [3.17, 6.94, 15.08], [4.85, 1.57, 15.23], [4.85, 7.31, 15.23], [0.25, 0.0, 15.57], [2.68, 4.44, 15.97], [2.42, 2.87, 16.31], [2.42, 6.0, 16.31], [0.75, 2.51, 16.46], [0.75, 6.37, 16.46], [3.17, 6.37, 17.83], [3.17, 2.51, 17.83], [4.85, 6.0, 17.97], [4.85, 2.87, 17.97], [0.25, 4.44, 18.31], [2.68, 0.0, 18.72], [2.42, 7.31, 19.06], [2.42, 1.57, 19.06], [0.75, 6.94, 19.21], [0.75, 1.93, 19.21], [3.17, 1.91, 20.58], [3.17, 6.94, 20.57], [4.85, 1.57, 20.72], [4.85, 7.31, 20.71], [0.27, -0.0, 21.07], [2.71, 4.4, 21.46], [2.44, 2.84, 21.84], [2.43, 5.97, 21.79], [0.74, 2.55, 21.93], [0.75, 6.31, 21.91], [3.17, 6.29, 23.31], [3.19, 2.48, 23.36], [4.84, 6.01, 23.41], [0.01, 2.86, 23.46], [0.29, 4.45, 23.92], [2.54, 8.78, 23.87], [2.45, 7.27, 24.55], [2.46, 1.4, 24.57], [0.74, 6.88, 24.67], [0.8, 1.94, 24.64], [0.11, 8.35, 37.97], [2.55, 0.96, 37.79], [2.58, 8.35, 35.58], [0.2, 0.96, 35.82], [4.27, 8.36, 33.41], [1.85, 0.96, 33.41], [1.14, 8.36, 31.17], [3.56, 0.96, 31.17], [2.89, 8.35, 29.03], [0.45, 0.95, 28.8], [0.42, 8.17, 26.43], [3.07, 1.02, 26.84], [0.11, 2.44, 37.97], [2.55, 3.92, 37.79], [2.58, 2.44, 35.58], [0.2, 3.92, 35.82], [4.27, 2.44, 33.41], [1.85, 3.92, 33.41], [1.14, 2.44, 31.17], [3.56, 3.92, 31.17], [2.91, 2.45, 29.02], [0.48, 3.95, 28.83], [0.54, 2.43, 26.56], [3.0, 3.94, 26.9], [0.11, 5.4, 37.97], [2.55, 6.88, 37.79], [2.58, 5.39, 35.58], [0.2, 6.87, 35.82], [4.27, 5.4, 33.41], [1.85, 6.88, 33.41], [1.14, 5.4, 31.17], [3.56, 6.88, 31.17], [2.89, 5.37, 29.01], [0.42, 6.86, 28.73], [0.57, 5.41, 26.31], [3.04, 6.91, 26.81]], "largest_force_eV_per_A": 0.065}, "run_times": ["structure search with the learned potential PET-MAD and D3 (106 atoms): 299 s on 16 vCPUs (AMD EPYC).", "r²SCAN+rVV10 potentials and edges of a bulk crystal in our DFT code (10 atoms): 12 s on 16 vCPUs (AMD EPYC).", "HSE06 band edges of a bulk crystal in our DFT code (10 atoms): 7 s on 16 vCPUs (AMD EPYC).", "r²SCAN+rVV10 relaxation of a slab in our DFT code, 5 runs (36 to 106 atoms): 46 to 279 s each on 16 vCPUs (AMD EPYC).", "r²SCAN+rVV10 single point of a slab in our DFT code, 5 runs (36 to 106 atoms): 30 to 199 s each on 16 vCPUs (AMD EPYC)."]}